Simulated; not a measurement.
{"series": "The (10-11) films of NbSi2 (C40) with both faces ending in Si that, as cut, lies 0.67 Å above the next layer, of Si", "what_changes": "the thickness", "about": "These values are gathered from the members' own records, and the series may have further members that aren't given here. A pair of members is compared in the methods that have both. The methods disagree on it if two put it in opposite orders, each by more than any stated margin, and it's otherwise too close to tell if one is within that margin. Signs are counted likewise. A percentage is null where the mean size is within the margin. Agreement between methods doesn't show that they're right.", "quantities": [{"quantity": "the ballistic conductance per area along [1-210], in 1/(fΩ m²)", "methods_and_checks": [{"for": ["0.43 nm, of Nb3Si8"], "about": "Plane-wave DFT in VASP, for perfect, free-standing cuts through the crystal, relaxed in r²SCAN in their shortest repeat, and scaled to each other method's lattice. Sizes are nominal. The ballistic conductance counts the open channels at 300 K, and isn't a resistivity. It hasn't been checked against measurements."}, {"for": ["0.78 nm, of Nb6Si14", "1.13 nm, of Nb9Si20"], "about": "Plane-wave DFT in VASP, for perfect, free-standing cuts through the crystal, relaxed in r²SCAN in their shortest repeat, and scaled to each other method's lattice. PBEsol+SOC has spin–orbit coupling. Sizes are nominal. The ballistic conductance counts the open channels at 300 K, and isn't a resistivity. It hasn't been checked against measurements."}], "members": [{"member": "0.43 nm, of Nb3Si8", "note": "The density hadn't fully settled in the relaxation's last step, so the structure and the moments that are listed with it are less sure. It has moments in r²SCAN, unlike the bulk in these runs. r²SCAN tends to overestimate a metal's moments, so they may be too large or spurious. The methods differ by over half on the largest moment, which is part of their spread. In r²SCAN and RPBE the conductance changes by over half within 0.1 eV of the chemical potential, so a small error in the levels would move it much.", "r²SCAN": 0.181, "PBEsol": 0.423, "RPBE": 0.255}, {"member": "0.78 nm, of Nb6Si14", "note": "An atom moved by 1.4 Å from the ideal cut, so this has partly rebuilt itself, and may no longer have the named faces or the crystal's packing.", "r²SCAN": 0.164, "PBEsol": 0.179, "RPBE": 0.166, "PBEsol+SOC": 0.176}, {"member": "1.13 nm, of Nb9Si20", "note": "An atom moved by 1.4 Å from the ideal cut, so this has partly rebuilt itself, and may no longer have the named faces or the crystal's packing.", "r²SCAN": 0.151, "PBEsol": 0.161, "RPBE": 0.153, "PBEsol+SOC": 0.159}], "agreement": {"margin": 0.01, "all methods": {"on_each_member's_sign": {"agree": 3, "disagree": 0}, "on_each_pair's_order": {"agree": 3, "disagree": 0}}, "PBEsol against r²SCAN": {"on_each_member's_sign": {"agree": 3, "disagree": 0}, "on_each_pair's_order": {"agree": 3, "disagree": 0}, "mean_difference": 0.089, "mean_absolute_difference_as_percent_of_the_mean_size": 53.8, "mean_absolute_difference_in_changes_between_members_as_percent_of_their_mean_size": 773.3}, "RPBE against r²SCAN": {"on_each_member's_sign": {"agree": 3, "disagree": 0}, "on_each_pair's_order": {"agree": 3, "disagree": 0}, "mean_difference": 0.026, "mean_absolute_difference_as_percent_of_the_mean_size": 15.7, "mean_absolute_difference_in_changes_between_members_as_percent_of_their_mean_size": 240.0}, "PBEsol+SOC against r²SCAN": {"on_each_member's_sign": {"agree": 2, "disagree": 0}, "on_each_pair's_order": {"agree": 1, "disagree": 0}, "mean_difference": 0.01, "mean_absolute_difference_as_percent_of_the_mean_size": 6.3, "mean_absolute_difference_in_changes_between_members_as_percent_of_their_mean_size": 30.8}}}, {"quantity": "the ballistic conductance per area along [11-2-3], in 1/(fΩ m²)", "methods_and_checks": [{"for": ["0.43 nm, of Nb3Si8"], "about": "Plane-wave DFT in VASP, for perfect, free-standing cuts through the crystal, relaxed in r²SCAN in their shortest repeat, and scaled to each other method's lattice. Sizes are nominal. The ballistic conductance counts the open channels at 300 K, and isn't a resistivity. It hasn't been checked against measurements."}, {"for": ["0.78 nm, of Nb6Si14", "1.13 nm, of Nb9Si20"], "about": "Plane-wave DFT in VASP, for perfect, free-standing cuts through the crystal, relaxed in r²SCAN in their shortest repeat, and scaled to each other method's lattice. PBEsol+SOC has spin–orbit coupling. Sizes are nominal. The ballistic conductance counts the open channels at 300 K, and isn't a resistivity. It hasn't been checked against measurements."}], "members": [{"member": "0.43 nm, of Nb3Si8", "note": "The density hadn't fully settled in the relaxation's last step, so the structure and the moments that are listed with it are less sure. It has moments in r²SCAN, unlike the bulk in these runs. r²SCAN tends to overestimate a metal's moments, so they may be too large or spurious. The methods differ by over half on the largest moment, which is part of their spread. In r²SCAN and RPBE the conductance changes by over half within 0.1 eV of the chemical potential, so a small error in the levels would move it much.", "r²SCAN": 0.142, "PBEsol": 0.406, "RPBE": 0.207}, {"member": "0.78 nm, of Nb6Si14", "note": "An atom moved by 1.4 Å from the ideal cut, so this has partly rebuilt itself, and may no longer have the named faces or the crystal's packing.", "r²SCAN": 0.164, "PBEsol": 0.185, "RPBE": 0.171, "PBEsol+SOC": 0.183}, {"member": "1.13 nm, of Nb9Si20", "note": "An atom moved by 1.4 Å from the ideal cut, so this has partly rebuilt itself, and may no longer have the named faces or the crystal's packing.", "r²SCAN": 0.23, "PBEsol": 0.252, "RPBE": 0.238, "PBEsol+SOC": 0.249}], "agreement": {"margin": 0.01, "all methods": {"on_each_member's_sign": {"agree": 3, "disagree": 0}, "on_each_pair's_order": {"agree": 1, "disagree": 2}}, "PBEsol against r²SCAN": {"on_each_member's_sign": {"agree": 3, "disagree": 0}, "on_each_pair's_order": {"agree": 1, "disagree": 2}, "mean_difference": 0.102, "mean_absolute_difference_as_percent_of_the_mean_size": 57.3, "mean_absolute_difference_in_changes_between_members_as_percent_of_their_mean_size": 276.1}, "RPBE against r²SCAN": {"on_each_member's_sign": {"agree": 3, "disagree": 0}, "on_each_pair's_order": {"agree": 2, "disagree": 1}, "mean_difference": 0.0267, "mean_absolute_difference_as_percent_of_the_mean_size": 14.9, "mean_absolute_difference_in_changes_between_members_as_percent_of_their_mean_size": 65.9}, "PBEsol+SOC against r²SCAN": {"on_each_member's_sign": {"agree": 2, "disagree": 0}, "on_each_pair's_order": {"agree": 1, "disagree": 0}, "mean_difference": 0.019, "mean_absolute_difference_as_percent_of_the_mean_size": 9.6, "mean_absolute_difference_in_changes_between_members_as_percent_of_their_mean_size": 0.0}}}, {"quantity": "the excess energy over the bulk and any surplus element, for the nominal surface, as a mean of both faces, in J/m²", "methods_and_checks": [{"for": ["0.43 nm, of Nb3Si8"], "about": "Plane-wave DFT in VASP, for perfect, free-standing cuts through the crystal, relaxed in r²SCAN in their shortest repeat, and scaled to each other method's lattice. Sizes are nominal. The ballistic conductance counts the open channels at 300 K, and isn't a resistivity. It hasn't been checked against measurements."}, {"for": ["0.78 nm, of Nb6Si14", "1.13 nm, of Nb9Si20"], "about": "Plane-wave DFT in VASP, for perfect, free-standing cuts through the crystal, relaxed in r²SCAN in their shortest repeat, and scaled to each other method's lattice. PBEsol+SOC has spin–orbit coupling. Sizes are nominal. The ballistic conductance counts the open channels at 300 K, and isn't a resistivity. It hasn't been checked against measurements."}], "members": [{"member": "0.43 nm, of Nb3Si8", "note": "The density hadn't fully settled in the relaxation's last step, so the structure and the moments that are listed with it are less sure. It has moments in r²SCAN, unlike the bulk in these runs. r²SCAN tends to overestimate a metal's moments, so they may be too large or spurious. The methods differ by over half on the largest moment, which is part of their spread. In r²SCAN and RPBE the conductance changes by over half within 0.1 eV of the chemical potential, so a small error in the levels would move it much.", "r²SCAN": 1.99, "PBEsol": 2.11, "RPBE": 1.73}, {"member": "0.78 nm, of Nb6Si14", "note": "An atom moved by 1.4 Å from the ideal cut, so this has partly rebuilt itself, and may no longer have the named faces or the crystal's packing.", "r²SCAN": 2.07, "PBEsol": 2.22, "RPBE": 1.81}, {"member": "1.13 nm, of Nb9Si20", "note": "An atom moved by 1.4 Å from the ideal cut, so this has partly rebuilt itself, and may no longer have the named faces or the crystal's packing.", "r²SCAN": 2.07, "PBEsol": 2.22, "RPBE": 1.81}], "agreement": {"margin": 0.03, "all methods": {"on_each_member's_sign": {"agree": 3, "disagree": 0}, "on_each_pair's_order": {"agree": 2, "disagree": 0, "too_close_to_tell": 1}}, "PBEsol against r²SCAN": {"on_each_member's_sign": {"agree": 3, "disagree": 0}, "on_each_pair's_order": {"agree": 2, "disagree": 0, "too_close_to_tell": 1}, "mean_difference": 0.14, "mean_absolute_difference_as_percent_of_the_mean_size": 6.9, "mean_absolute_difference_in_changes_between_members_as_percent_of_their_mean_size": 37.5}, "RPBE against r²SCAN": {"on_each_member's_sign": {"agree": 3, "disagree": 0}, "on_each_pair's_order": {"agree": 2, "disagree": 0, "too_close_to_tell": 1}, "mean_difference": -0.26, "mean_absolute_difference_as_percent_of_the_mean_size": 12.7, "mean_absolute_difference_in_changes_between_members_as_percent_of_their_mean_size": 0.0}}}]}